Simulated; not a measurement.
{"property": "energy of slip along a plane", "host": "AlSb", "host_structure": "zinc-blende", "slip": "slip by 1/2[1 -1 0] on (1 1 1), in the shuffle set", "condition": "−3% of normal strain", "series": ["The slip by 1/2[1 -1 0] on (1 1 1), in the shuffle set in zinc-blende AlSb, by normal strain"], "definition": "It's the generalised stacking-fault energy: the excess over the perfect crystal, for each unit of area, as the crystal above a plane slips on that below. Its highest value is the unstable fault energy, and isn't a dislocation's Peierls barrier. On the straight path the atoms and the cell relax only along the normal. Its second half mirrors its first. On the free path they also relax sideways, at right angles to the vector. No atom relaxes along the vector, and the plane keeps its smallest cell, so a lower route may exist. The strain lies along the normal, with the plane's lattice held. Every functional's energy is at r²SCAN's constant normal stress, and counts the work done against that, which is most of the strain's effect, so their agreement on it says little.", "method": "r²SCAN, with plane waves and PAW, in a leaning periodic cell of 12 atoms with no vacuum, and one slip plane in its 21 Å. The learned potential PET-MAD mapped 165 shifts, up to 1.5 Å to either side of the straight path, in the unstrained neutral crystal. Its lowest route gave the free path's starts. The plane waves faded out smoothly about a cutoff of 300 eV, with Gaussian smearing of 0.05 eV, and energies are taken to zero width. It was relaxed on 6×6×1 (generalised) k-points, and its energy is on 11×11×1 (generalised). The DFT code's search for lower electronic states ran on each final structure, and included magnetic ones. HSE06, PBEsol and LDA repeated the highest points as single points on r²SCAN's structures, at 300, 300 and 300 eV. The structures were scaled by 0.997 for PBEsol and 0.989 for LDA, which brings the pure host to that functional's own volume. HSE06 took the coarser mesh, and its energies add r²SCAN's change from that to the finer one. There is no spin–orbit coupling, and no vibration or temperature. Neighbours are listed out to 3.26 Å, or to 1.22 times the nearest one's distance if that is more.", "known_errors": "The energy of slip hasn't been checked against measurements. Cells half as long again moved six curves' tops by 0.3% on average. A search on a wider grid, with about four times the points, found no lower unbroken path for any of 20 curves drawn at random. The effect of strain or of carriers hasn't been checked against measurements.", "geometry_r2SCAN": {"vector_in_the_printed_cells_ang": [2.184, -3.783, 0.0], "its_length_ang": 4.368, "gap_between_the_atomic_planes_ang": 2.63}, "straight_path": {"highest_energy_mJ_per_m2": {"r2SCAN": 999, "HSE06": 1002, "PBEsol": 789, "LDA": 822}, "agreement": "The methods agree on the sign. They span 213, or 24% of their mean size.", "its_share_of_the_vector": 0.5, "steepest_slope_r2SCAN_GPa": 7.9, "curve_r2SCAN": {"share_of_the_vector": [0.062, 0.125, 0.188, 0.25, 0.312, 0.375, 0.438, 0.5], "energy_mJ_per_m2": [21.2, 85.6, 195, 349, 544, 757, 931, 999], "restoring_stress_GPa": [1.56, 3.17, 4.82, 6.44, 7.68, 7.53, 4.8, 0.0], "expansion_along_the_normal_ang": [0.0, -0.01, -0.03, -0.04, -0.05, -0.06, -0.06, -0.05], "gap_on_the_mesh_eV": [1.6, 1.52, 1.39, 1.2, 0.94, 0.69, 0.47, 0.32], "shortest_distance_across_the_plane_ang": ["Al–Sb 2.63", "Al–Sb 2.65", "Al–Sb 2.67", "Al–Sb 2.72", "Al–Sb 2.78", "Al–Sb 2.88", "Al–Sb 3.01", "Al–Sb 3.19"]}, "at_the_highest_point_r2SCAN": {"on_the_coarser_mesh_mJ_per_m2": 998, "nearest_inequivalent_atoms": [{"element": "Al", "height_ang": -4.79, "neighbours_ang": "1 Sb at 2.642, 3 Sb at 2.654", "bader_charge_e": 1.84}, {"element": "Sb", "height_ang": -2.14, "neighbours_ang": "1 Al at 2.642, 3 Al at 2.707", "bader_charge_e": -1.73}, {"element": "Al", "height_ang": -1.16, "neighbours_ang": "3 Sb at 2.707, 2 Sb at 3.186", "bader_charge_e": 1.6}, {"element": "Sb", "height_ang": 1.16, "neighbours_ang": "3 Al at 2.686, 2 Al at 3.186", "bader_charge_e": -1.66}, {"element": "Al", "height_ang": 2.08, "neighbours_ang": "1 Sb at 2.630, 3 Sb at 2.686", "bader_charge_e": 1.8}, {"element": "Sb", "height_ang": 4.71, "neighbours_ang": "1 Al at 2.630, 3 Al at 2.654", "bader_charge_e": -1.85}], "cell_ang": [[4.368, 0.0, 0.0], [2.184, 3.783, 0.0], [-1.092, 1.892, 20.708]], "atoms_ang": ["Sb 2.184 1.261 1.334", "Al 4.368 2.522 2.163", "Sb 4.368 2.522 4.795", "Al 2.184 3.783 5.622", "Sb 2.184 3.783 8.264", "Al 2.184 1.261 9.249", "Sb 1.092 3.153 11.568", "Al 3.276 4.414 12.493", "Sb 3.276 4.414 15.122", "Al 3.276 1.892 15.949", "Sb 3.276 1.892 18.581", "Al 1.092 3.153 19.412"]}}, "free_path": {"highest_energy_mJ_per_m2": {"r2SCAN": 888, "HSE06": 889, "PBEsol": 672, "LDA": 700}, "agreement": "The methods agree on the sign. They span 217, or 28% of their mean size.", "its_share_of_the_vector": 0.5, "curve_r2SCAN": {"share_of_the_vector": [0.062, 0.125, 0.188, 0.25, 0.312, 0.375, 0.438, 0.5, 0.562, 0.625, 0.688, 0.75, 0.812, 0.875, 0.938], "energy_mJ_per_m2": [21.2, 84.8, 190, 336, 512, 695, 835, 888, 835, 695, 512, 336, 190, 84.8, 21.2], "restoring_stress_GPa": [1.55, 3.1, 4.62, 5.97, 6.79, 6.23, 3.73, 0.0, -3.73, -6.23, -6.79, -5.96, -4.62, -3.1, -1.55], "expansion_along_the_normal_ang": [0.0, -0.02, -0.03, -0.06, -0.09, -0.12, -0.14, -0.14, -0.14, -0.12, -0.1, -0.06, -0.03, -0.02, 0.0], "move_to_the_side_ang": [-0.01, -0.05, -0.12, -0.2, -0.32, -0.46, -0.58, -0.62, -0.58, -0.46, -0.3, -0.21, -0.12, -0.05, -0.01], "gap_on_the_mesh_eV": [1.59, 1.52, 1.38, 1.16, 0.87, 0.62, 0.5, 0.33, 0.5, 0.62, 0.87, 1.16, 1.38, 1.52, 1.59], "shortest_distance_across_the_plane_ang": ["Al–Sb 2.63", "Al–Sb 2.65", "Al–Sb 2.67", "Al–Sb 2.71", "Al–Sb 2.77", "Al–Sb 2.85", "Al–Sb 2.98", "Al–Sb 3.15", "Al–Sb 2.98", "Al–Sb 2.85", "Al–Sb 2.77", "Al–Sb 2.71", "Al–Sb 2.67", "Al–Sb 2.65", "Al–Sb 2.63"]}, "at_the_highest_point_r2SCAN": {"on_the_coarser_mesh_mJ_per_m2": 888, "nearest_inequivalent_atoms": [{"element": "Al", "height_ang": -4.71, "neighbours_ang": "1 Sb at 2.641, 2 Sb at 2.653, 1 Sb at 2.662", "bader_charge_e": 1.84}, {"element": "Sb", "height_ang": -2.08, "neighbours_ang": "2 Al at 2.641, 2 Al at 2.730", "bader_charge_e": -1.73}, {"element": "Al", "height_ang": -1.12, "neighbours_ang": "1 Sb at 2.642, 2 Sb at 2.730, 2 Sb at 3.151", "bader_charge_e": 1.62}, {"element": "Sb", "height_ang": 1.12, "neighbours_ang": "1 Al at 2.663, 2 Al at 2.712, 2 Al at 3.151", "bader_charge_e": -1.67}, {"element": "Al", "height_ang": 2.07, "neighbours_ang": "1 Sb at 2.625, 1 Sb at 2.663, 2 Sb at 2.712", "bader_charge_e": 1.79}, {"element": "Sb", "height_ang": 4.7, "neighbours_ang": "1 Al at 2.625, 3 Al at 2.654", "bader_charge_e": -1.86}], "cell_ang": [[4.368, 0.0, 0.0], [2.184, 3.783, 0.0], [-1.633, 1.579, 20.618]], "atoms_ang": ["Sb 2.356 1.360 1.380", "Al 4.540 2.621 2.210", "Sb 4.578 2.643 4.840", "Al 2.399 3.907 5.673", "Sb 2.156 3.767 8.299", "Al 2.102 1.214 9.263", "Sb 0.689 2.920 11.503", "Al 2.842 4.163 12.455", "Sb 2.918 4.207 15.079", "Al 2.917 1.684 15.906", "Sb 2.916 1.684 18.537", "Al 0.731 2.944 19.368"]}}, "perfect_crystal_r2SCAN": {"space_group": "F-43m (216)", "unstrained_cell_to_which_the_indices_refer": {"a_ang": 6.178, "b_ang": 6.178, "c_ang": 6.178, "alpha": 90.0, "beta": 90.0, "gamma": 90.0}, "bulk_modulus_at_fixed_shape_and_sites_GPa": 56, "unstrained_gap_eV": 1.5, "stress_xx_yy_zz_GPa_tension_positive": [-1.0, -1.0, -3.5], "atoms": [{"element": "Sb", "neighbours_ang": "1 Al at 2.630, 3 Al at 2.655", "bader_charge_e": -1.87}, {"element": "Al", "neighbours_ang": "1 Sb at 2.630, 3 Sb at 2.655", "bader_charge_e": 1.87}]}, "run_times": ["r²SCAN relaxation of the perfect crystal, in the DFT code (2 atoms): 8 s on 8 vCPUs (AMD EPYC).", "a search of paths of slip on the learned potential PET-MAD (8 atoms): 22 s on 16 vCPUs (AMD EPYC).", "r²SCAN single points of the perfect crystal, in the DFT code (12 atoms): 25 s on 8 vCPUs (AMD EPYC 9755).", "r²SCAN relaxations and single points along a slip, in the DFT code, 3 runs (12 atoms): 90 to 379 s each on 16 vCPUs (AMD EPYC, Intel Xeon 6975P-C, Intel Xeon Platinum 8259CL).", "HSE06 single points on r²SCAN's structures, in the DFT code (12 atoms): 108 s on 16 vCPUs (AMD EPYC 9755).", "PBEsol search for the perfect crystal's volume, in the DFT code (2 atoms): 4 s on 8 vCPUs (AMD EPYC).", "PBEsol single points on r²SCAN's structures, in the DFT code (12 atoms): 34 s on 16 vCPUs (AMD EPYC).", "LDA search for the perfect crystal's volume, in the DFT code (2 atoms): 4 s on 8 vCPUs (AMD EPYC).", "LDA single points on r²SCAN's structures, in the DFT code (12 atoms): 32 s on 16 vCPUs (Intel Xeon)."]}